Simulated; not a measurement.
{"material": "One layer of ZrS₂ on one polar layer of CuBiP₂S₆, in both of its polarities", "series": ["One layer of a semiconductor on one of CuBiP₂S₆: the semiconductor, and with it the polar layer's strain changes", "One layer of ZrS₂ on one polar layer: the polar layer, and with it that layer's strain changes"], "method": "Plane-wave PAW DFT in VASP, with static nuclei and a dipole correction, for a free-standing stack. It's relaxed in r²SCAN+rVV10 at 600 eV and 6×6 k-points, and again in each of rev-vdW-DF2 and optB86b-vdW, on that method's own lattice. The cell has √3×√3 of the semiconductor, on its own lattice, over 1×1 of the polar layer, which is strained to fit it. Their lattices are 30° apart. HSE06-D3(BJ) gives single points on the r²SCAN+rVV10 structures, at 450 eV and 3×3 k-points. Levels are generalised Kohn–Sham ones, on the mesh and the lines of symmetry, or for HSE06 on its mesh and at the main method's edges and valleys. Spin–orbit coupling is left out unless it's named, and starts with spin were tried in r²SCAN+rVV10. Each layer's type of structure is assumed, and it may never have been made in that form. In each polarity, every registry in which the layers share a threefold axis was roughly relaxed in rev-vdW-DF2, with the semiconductor as it is and turned by 60°, and all methods take the lowest. No lower symmetry was tried. The FFT grids are set by hand, so that compared runs share them, and VASP warns wherever one is under its accurate size.", "definitions": "The binding energy is against the layers alone on the same lattice, per area of one interface, and a spacing is between the facing planes of atoms. The potential's step is the electrostatic potential in the vacuum above less that below, and so is positive where the dipole points up. An electron's vacuum level is that much higher below than above. The polarisation is the dipole per area, which is ε₀ times the step. The moved electrons are those that cross the middle of a gap as the layers are put together. A layer's edge is its highest filled or lowest empty state that lies mostly on its atoms, and is null if under 70% of that state does, if it may be a nearly free state, if the filled and empty bands cross, or if none was among the calculated bands.", "known_errors": ["These junctions weren't checked against measurements. The polar layer's strain moves its band edges, and a real junction would have a moiré in its place.", "These methods' gaps, HSE06's included, are usually under a free layer's quasiparticle gap, so they can close the gap, and move charge across it, where a real junction wouldn't.", "That coupling would move an edge on those atoms by tenths of an eV, and usually narrow the gap."], "doubts": ["HSE06-D3(BJ)'s energy between the polarities is probably too large. In the first four junctions with Cu it was about twice r²SCAN+rVV10's, and nearly all from D3's pairwise term."], "layers_from_the_bottom": [{"layer": "CuBiP₂S₆", "structure": "of CuInP₂S₆'s type", "r²SCAN+rVV10": {"own_lattice_constant_A": 6.25, "strain_percent": 1.89, "size_of_its_own_step_V": 0.277}}, {"layer": "ZrS₂", "structure": "octahedral (T)", "r²SCAN+rVV10": {"own_lattice_constant_A": 3.677, "strain_percent": 0.0, "size_of_its_own_step_V": 0.0}}], "polarities": {"its dipole towards the semiconductor, which lies on its side with the Cu": {"binding_energy_meV_per_A2": {"r²SCAN+rVV10": 17.15}, "spacing_A": {"r²SCAN+rVV10": 3.05, "rev-vdW-DF2": 2.99, "optB86b-vdW": 2.99}, "potential's_step_V": {"r²SCAN+rVV10": 0.301, "rev-vdW-DF2": 0.25, "optB86b-vdW": 0.245, "HSE06-D3(BJ)": 0.356}, "electrons_moved_up_to_the_semiconductor_1e12_per_cm2": {"r²SCAN+rVV10": [0.98]}, "gap_eV": {"r²SCAN+rVV10": 0.841, "rev-vdW-DF2": 0.658, "optB86b-vdW": 0.655, "HSE06": 1.381}, "valence_and_conduction_edges_against_the_vacuum_above_eV": {"r²SCAN+rVV10": [-6.137, -5.296], "rev-vdW-DF2": [-6.161, -5.503], "optB86b-vdW": [-6.122, -5.467], "HSE06": [-6.485, -5.105]}, "their_places_in_the_common_cell's_folded_zone": {"r²SCAN+rVV10": ["0.47 of the way from Γ to M, with 99% and 1% on the layers from the bottom", "M, with 2% and 98% on the layers from the bottom"], "HSE06": ["0.47 of the way from Γ to M, with 98% and 2% on the layers from the bottom", "M, with 1% and 99% on the layers from the bottom"]}, "alignment": {"r²SCAN+rVV10": "staggered, with the valence edge on the polar layer and the conduction edge on the semiconductor", "rev-vdW-DF2": "staggered, with the valence edge on the polar layer and the conduction edge on the semiconductor", "optB86b-vdW": "staggered, with the valence edge on the polar layer and the conduction edge on the semiconductor", "HSE06": "staggered, with the valence edge on the polar layer and the conduction edge on the semiconductor"}, "semiconductor's_valence_and_conduction_edges_over_the_polar_layer's_eV": {"r²SCAN+rVV10": [-0.687, -1.508], "rev-vdW-DF2": [-0.459, null], "optB86b-vdW": [-0.46, null], "HSE06": [-0.644, null]}, "semiconductor's_edges_against_the_vacuum_below_the_polar_layer_eV": {"r²SCAN+rVV10": [-7.124, -5.597], "rev-vdW-DF2": [-6.869, -5.752], "optB86b-vdW": [-6.826, -5.712], "HSE06": [-7.486, -5.46]}}, "its dipole away from the semiconductor, which lies on its side without the Cu": {"binding_energy_meV_per_A2": {"r²SCAN+rVV10": 15.52}, "spacing_A": {"r²SCAN+rVV10": 3.08, "rev-vdW-DF2": 3.0, "optB86b-vdW": 3.01}, "potential's_step_V": {"r²SCAN+rVV10": -0.341, "rev-vdW-DF2": -0.363, "optB86b-vdW": -0.364, "HSE06-D3(BJ)": -0.311}, "electrons_moved_up_to_the_semiconductor_1e12_per_cm2": {"r²SCAN+rVV10": [1.69]}, "gap_eV": {"r²SCAN+rVV10": 1.176, "rev-vdW-DF2": 0.983, "optB86b-vdW": 0.976, "HSE06": 1.762}, "valence_and_conduction_edges_against_the_vacuum_above_eV": {"r²SCAN+rVV10": [-6.463, -5.287], "rev-vdW-DF2": [-6.474, -5.491], "optB86b-vdW": [-6.431, -5.455], "HSE06": [-6.859, -5.097]}, "their_places_in_the_common_cell's_folded_zone": {"r²SCAN+rVV10": ["0.47 of the way from Γ to M, with 98% and 2% on the layers from the bottom", "M, with 1% and 99% on the layers from the bottom"], "HSE06": ["0.47 of the way from Γ to M, with 96% and 4% on the layers from the bottom", "M, with 1% and 99% on the layers from the bottom"]}, "alignment": {"r²SCAN+rVV10": "staggered, with the valence edge on the polar layer and the conduction edge on the semiconductor", "rev-vdW-DF2": "staggered, with the valence edge on the polar layer and the conduction edge on the semiconductor", "optB86b-vdW": "staggered, with the valence edge on the polar layer and the conduction edge on the semiconductor", "HSE06": "staggered, with the valence edge on the polar layer and the conduction edge on the semiconductor"}, "semiconductor's_valence_and_conduction_edges_over_the_polar_layer's_eV": {"r²SCAN+rVV10": [-0.362, -1.124], "rev-vdW-DF2": [-0.146, -0.986], "optB86b-vdW": [-0.15, -1.019], "HSE06": [-0.262, -1.158]}, "semiconductor's_edges_against_the_vacuum_below_the_polar_layer_eV": {"r²SCAN+rVV10": [-6.484, -4.947], "rev-vdW-DF2": [-6.256, -5.127], "optB86b-vdW": [-6.217, -5.091], "HSE06": [-6.811, -4.786]}}}, "changes_as_the_dipole_turns_towards_the_semiconductor": {"energy_meV_per_A2": {"r²SCAN+rVV10": -1.63, "rev-vdW-DF2": -1.16, "optB86b-vdW": -1.16, "HSE06-D3(BJ)": -3.14}, "methods_agree_on_the_lower_polarity": "yes", "potential's_step_V": {"r²SCAN+rVV10": 0.641, "rev-vdW-DF2": 0.613, "optB86b-vdW": 0.609, "HSE06-D3(BJ)": 0.667}, "mean_electrostatic_potential_at_the_semiconductor's_atoms_over_the_polar_layer's_V": {"r²SCAN+rVV10": 0.367, "rev-vdW-DF2": 0.35, "optB86b-vdW": 0.345, "HSE06": 0.39}, "semiconductor's_valence_edge_over_the_polar_layer's_eV": {"r²SCAN+rVV10": -0.325, "rev-vdW-DF2": -0.313, "optB86b-vdW": -0.309, "HSE06": -0.382, "methods_agree_on_the_sign": "yes"}, "semiconductor's_conduction_edge_over_the_polar_layer's_eV": {"r²SCAN+rVV10": -0.384}}, "r²SCAN+rVV10_structure_with_the_dipole_towards_the_semiconductor": {"cell_A": [[5.515, -3.1841, 0.0], [5.515, 3.1841, 0.0], [0.0, 0.0, 24.0]], "fractional_positions": {"Cu": "0.0000 0.0000 0.4381", "Bi": "0.3333 0.3333 0.3650", "P": "0.6667 0.6667 0.4212; 0.6667 0.6667 0.3276", "S": "0.6608 0.9779 0.4471; 0.3471 0.9555 0.3046; 0.3613 0.6608 0.4471; 0.6975 0.3471 0.3046; 0.9779 0.3613 0.4471; 0.9555 0.6975 0.3046; 0.0000 0.0000 0.5741; 0.6670 0.0000 0.6947; 0.3333 0.3333 0.5745; 0.0000 0.3330 0.6947; 0.6667 0.6667 0.5750; 0.3330 0.6670 0.6947", "Zr": "0.3335 0.0003 0.6347; 0.6662 0.3335 0.6347; 0.0003 0.6662 0.6347"}}, "run_times": ["r²SCAN+rVV10 relaxation in VASP, 2 runs (3 atoms): 58 to 92 s each on 8 vCPUs (AMD EPYC, Intel Xeon).", "r²SCAN+rVV10 relaxation in VASP, 4 runs (10 atoms): 632 to 1,948 s each on 16 vCPUs (AMD EPYC).", "rev-vdW-DF2 relaxation in VASP (3 atoms): 82 s on 8 vCPUs (AMD EPYC).", "rev-vdW-DF2 relaxation in VASP, 16 runs (10 to 19 atoms): 156 to 1,275 s each on 16 vCPUs (AMD EPYC).", "r²SCAN+rVV10 relaxation in VASP, 2 runs (19 atoms): 1,099 to 1,427 s each on 32 vCPUs (AMD EPYC).", "r²SCAN+rVV10 single point and bands in VASP, 2 runs (19 atoms): 857 to 1,237 s each on 32 vCPUs (AMD EPYC, Intel Xeon).", "r²SCAN+rVV10 single points in VASP (9 atoms): 507 s on 16 vCPUs (AMD EPYC).", "rev-vdW-DF2 single point and bands in VASP, 2 runs (19 atoms): 405 to 1,017 s each on 32 vCPUs (AMD EPYC, Intel Xeon).", "rev-vdW-DF2 single point and bands with spin–orbit coupling in VASP, 2 runs (19 atoms): 3,488 to 5,634 s each on 32 vCPUs (AMD EPYC).", "rev-vdW-DF2 single points in VASP (9 atoms): 565 s on 8 vCPUs (AMD EPYC).", "optB86b-vdW relaxation in VASP (3 atoms): 89 s on 8 vCPUs (AMD EPYC).", "optB86b-vdW relaxation in VASP, 4 runs (10 to 19 atoms): 543 to 1,852 s each on 16 vCPUs (AMD EPYC).", "optB86b-vdW single point and bands in VASP, 2 runs (19 atoms): 662 to 1,079 s each on 32 vCPUs (AMD EPYC).", "optB86b-vdW single points in VASP (9 atoms): 428 s on 8 vCPUs (Intel Xeon).", "r²SCAN+rVV10 single points with spin in VASP, 2 runs (19 atoms): 1,864 to 2,193 s each on 32 vCPUs (AMD EPYC).", "r²SCAN+rVV10 single points of the layers, together and alone, in VASP, 2 runs (19 atoms): 594 to 713 s each on 32 vCPUs (AMD EPYC).", "HSE06-D3(BJ) single point in VASP, 2 runs (19 atoms): 888 to 928 s each on 32 vCPUs (AMD EPYC, Intel Xeon)."]}